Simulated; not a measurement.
{"material": "Fm-3m AgBr(100) on P4/nmm BaHfN₂(001)", "family": "junctions of semiconductors and insulators", "design": {"substrate": "BaHfN2", "film": "AgBr", "fit": 1}, "method": "One abrupt interface between two stoichiometric slabs in vacuum, at 0 K, with the film strained to the substrate. Indices are on the axes of each space group's standard setting. Each crystal was relaxed beforehand in r²SCAN+rVV10 in VASP. The learned potential PET-MAD ranked its faces and endings, and with D3 chose the arrangement, and but for magnetic metals and some other magnets set the film's thinning and inner displacements and each slab's far face, which DFT holds as they are. r²SCAN+rVV10 in our DFT code (PAW, 480 eV, dipole correction) relaxed up to 6 Å on each side of the interface, and the same atoms of each slab alone, for up to three pairs of endings. The values are those of the pair with the highest work of separation less the cost of its two cuts, which is the potential's less what the bare slabs gain in DFT. Band edges are those of the unstrained bulk crystals in HSE06, plus any spin–orbit shift from r²SCAN in VASP, lined up by the atoms' potentials in each slab's middle, and followed to the interface along any field there.", "check_against_measurements": {"summary": "The valence offsets were compared with published measurements on 103 pairs, whatever face was measured, and the conduction offsets on 40, many of them derived from measured gaps. They were 0.91 and 0.93 eV off (root mean square). Half of the valence offsets were within 0.38 eV, but 19 missed by over 1 eV, and the worst by 3.9 eV. Sorted afterwards, those with a face that is said to be made neutral by a partly filled plane, or with a warning of a field, did no better than predicting no change, and those with a gap of over 6 eV were about 1.2 eV off. The work and the dipole are unchecked. About a fifth of the library was added after this comparison: most of its magnets, ordered alloys and semimetals, every crystal of over 24 atoms, and those with Pr, Nd or a noble gas.", "properties": {"valence offset": {"bar": "missed, with a mean error in a change of 0.92 eV, against a bar of 0.35 and 1.76 for predicting no change", "least_change_taken_as_resolved": "0.95 eV"}, "conduction offset": {"bar": "missed, with a mean error in a change of 0.70 eV, against a bar of 0.35 and 1.42 for predicting no change", "least_change_taken_as_resolved": "0.95 eV"}}}, "known_limit": "Our DFT code often warns that a k-mesh, which is shifted off Γ, lacks the crystal's symmetry. For 107 bulk crystals with that warning, the HSE06 gaps were within 0.1 eV of VASP's. Its effect on the slabs is untested.", "warnings": ["Nothing tests how far the two crystals would react in time, or whether this interface could be grown. Other faces, endings or oxygen contents can give very different values."], "substrate": {"formula": "BaHfN2", "space_group": "P4/nmm", "lattice_lengths_A": [4.123, 4.123, 8.356], "face": "(001)", "cells_in_the_ending": 1, "outer_planes_before_relaxing": "BaN, Hf at 2.2 Å, N₂ at 2.9 Å", "on_the_relaxed_bare_face": "each element's outermost atom lies at a depth of 0.0 Å for Ba, 0.3 Å for N and 2.2 Å for Hf", "hse06_gap_eV": 2.14, "r2scan_rvv10_gap_without_spin_orbit_coupling_eV": 1.6, "spin_orbit_coupling_included": true, "bare_ionisation_energy_eV": 2.51, "bare_electron_affinity_eV": 0.37}, "film": {"formula": "AgBr", "space_group": "Fm-3m", "lattice_lengths_A": [5.74, 5.74, 5.74], "face": "(100)", "cells_in_the_ending": 1, "outer_planes_before_relaxing": "AgBr, AgBr at 2.9 Å", "on_the_relaxed_bare_face": "each element's outermost atom lies at a depth of 0.0 Å for Br and 0.3 Å for Ag", "note": "The lattice lengths are the unstrained crystal's, and the bare levels the strained film's.", "hse06_gap_eV": 1.94, "r2scan_rvv10_gap_without_spin_orbit_coupling_eV": 1.24, "spin_orbit_coupling_included": true, "bare_ionisation_energy_eV": 6.0, "bare_electron_affinity_eV": 4.05}, "fit": "1 cell of AgBr(100) on 1 of BaHfN₂(001), with [01-1] along [100], in 17.0 Å² and 40 atoms; the film is strained by +1.6% and +1.6% in the plane and −1.3% along its normal", "values": {"valence_offset_eV": 0.65, "conduction_offset_eV": 0.45, "work_of_separation_J_per_m2": 1.2, "shortest_distance_across_A": 2.26, "interface_dipole_eV": 4.13, "alignment": "staggered (type II), with the lower conduction edge in BaHfN₂ and the higher valence edge in AgBr"}, "standard_errors": {}, "definitions": {"valence_offset_eV": "The film's valence edge less the substrate's.", "conduction_offset_eV": "The film's conduction edge less the substrate's.", "work_of_separation_J_per_m2": "The energy to part the interface into two relaxed slabs, with the film still strained.", "shortest_distance_across_A": "The shortest distance between an atom of the substrate and one of the film.", "interface_dipole_eV": "How far joining raises the film's levels against the substrate's, from where a common vacuum level puts them."}, "search": ["the learned potential PET-MAD, with D3's dispersion, relaxed 32 placings, and has a work of separation of 1.17 J/m² for this one", "BaHfN₂ ends, before relaxing and in one cell of its face, in BaN, Hf at 2.2 Å, N₂ at 2.9 Å", "AgBr ends, before relaxing and in one cell of its face, in AgBr, AgBr at 2.9 Å"], "other_endings": [], "bonding": "shortest distance across 2.26 Å (Ag–N, the film's atom first); contacts within 1.17 times their covalent radii and 0.7 Å of both atoms' shortest: Ag–N 5.9 per nm² at 2.26 Å, Br–Ba 5.9 per nm² at 3.02 Å", "structure": {"cell_A": [[4.123, 0.0, 0.0], [0.0, 4.123, 0.0], [0.0, 0.0, 60.48]], "symbols": "Ba N Hf N N Hf N Ba Ba N Hf N N Hf N Ba Ba N Hf N N Hf N Ba Ag Br Ag Br Ag Br Ag Br Ag Br Ag Br Ag Br Ag Br", "substrate_atoms": 24, "positions_from_the_learned_potential_A": [[0.0, 2.06, 7.47], [2.05, 4.12, 7.82], [2.06, 4.12, 9.79], [0.0, 4.12, 10.51], [2.06, 2.06, 10.51], [0.0, 2.06, 11.22], [0.0, 2.06, 13.2], [2.06, 0.0, 13.41], [0.0, 2.06, 15.95], [2.06, 0.0, 16.16], [2.06, 0.0, 18.14], [0.0, 0.0, 18.86], [2.06, 2.06, 18.86], [0.0, 2.06, 19.57], [0.0, 2.06, 21.55], [2.06, 0.0, 21.77], [0.0, 2.06, 24.3], [2.06, 0.0, 24.52], [2.06, 0.01, 26.5], [0.0, 0.01, 27.22], [2.07, 2.07, 27.22], [0.0, 2.07, 27.94], [0.01, 2.09, 29.9], [2.06, 4.11, 30.11], [2.21, 0.24, 52.75], [0.14, 2.3, 53.01], [0.16, 2.3, 50.18], [2.22, 0.24, 50.0], [2.21, 0.23, 47.22], [0.15, 2.29, 47.22], [0.15, 2.29, 44.38], [2.21, 0.23, 44.38], [2.21, 0.23, 41.55], [0.15, 2.29, 41.55], [0.15, 2.29, 38.71], [2.21, 0.23, 38.71], [1.98, 0.07, 35.96], [4.11, 2.19, 35.84], [0.01, 2.05, 32.16], [2.11, 0.19, 33.15]], "relaxed_positions_A": [[0.0, 2.06, 7.47], [2.05, 4.12, 7.82], [2.06, 4.12, 9.79], [0.0, 4.12, 10.51], [2.06, 2.06, 10.51], [0.0, 2.06, 11.22], [0.0, 2.06, 13.2], [2.06, 0.0, 13.41], [0.0, 2.06, 15.95], [2.06, 0.0, 16.16], [2.06, 0.0, 18.14], [0.0, 0.0, 18.86], [2.06, 2.06, 18.86], [0.0, 2.06, 19.57], [0.0, 2.06, 21.55], [2.06, 0.0, 21.77], [0.0, 2.06, 24.3], [2.06, 0.0, 24.52], [2.06, 0.0, 26.49], [0.0, 0.0, 27.21], [2.06, 2.07, 27.21], [0.0, 2.07, 27.93], [0.01, 2.08, 29.89], [2.06, 4.11, 30.14], [2.17, 0.22, 52.75], [0.1, 2.28, 53.0], [0.11, 2.28, 50.17], [2.17, 0.21, 49.99], [2.17, 0.2, 47.21], [0.1, 2.26, 47.21], [0.1, 2.26, 44.38], [2.17, 0.2, 44.38], [2.17, 0.2, 41.54], [0.1, 2.26, 41.54], [0.1, 2.26, 38.71], [2.17, 0.2, 38.71], [2.02, 0.1, 35.97], [4.12, 2.2, 35.82], [0.0, 2.03, 32.15], [2.09, 0.19, 33.15]], "largest_force_eV_per_A": 0.051}, "run_times": ["structure search with the learned potential PET-MAD and D3 (40 atoms): 76 s on 16 vCPUs (AMD EPYC).", "r²SCAN+rVV10 potentials and edges of a bulk crystal in our DFT code, 2 runs (2 to 8 atoms): 5 to 6 s each on 16 vCPUs (AMD EPYC).", "HSE06 band edges of a bulk crystal in our DFT code, 2 runs (2 to 8 atoms): 5 to 8 s each on 16 vCPUs (AMD EPYC, Intel Xeon).", "r²SCAN+rVV10 relaxation of a slab in our DFT code, 3 runs (16 to 40 atoms): 15 to 98 s each on 16 vCPUs (AMD EPYC).", "r²SCAN+rVV10 single point of a slab in our DFT code, 3 runs (16 to 40 atoms): 8 to 111 s each on 16 vCPUs (AMD EPYC)."]}